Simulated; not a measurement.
{"series": "The (110) films of Ru2Al3 (Os2Al3 type)", "what_changes": "the thickness", "about": "These values are gathered from the members' own records, and the series may have further members that aren't given here. A pair of members is compared in the methods that have both. The methods disagree on it if two put it in opposite orders, each by more than any stated margin, and it's otherwise too close to tell if one is within that margin. Signs are counted likewise. A percentage is null where the mean size is within the margin. Agreement between methods doesn't show that they're right.", "quantities": [{"quantity": "the ballistic conductance per area along [1-10], in 1/(fΩ m²)", "methods_and_checks": [{"for": ["0.22 nm, of Al3Ru2"], "about": "Plane-wave DFT in VASP, for perfect, free-standing cuts through the crystal, relaxed in r²SCAN in their shortest repeat, and scaled to each other method's lattice. Sizes are nominal. The ballistic conductance counts the open channels at 300 K, and isn't a resistivity. It hasn't been checked against measurements."}, {"for": ["0.44 nm, of Al6Ru4", "0.65 nm, of Al9Ru6", "0.87 nm, of Al12Ru8", "1.09 nm, of Al15Ru10", "1.31 nm, of Al18Ru12"], "about": "Plane-wave DFT in VASP, for perfect, free-standing cuts through the crystal, relaxed in r²SCAN in their shortest repeat, and scaled to each other method's lattice. PBEsol+SOC has spin–orbit coupling. Sizes are nominal. The ballistic conductance counts the open channels at 300 K, and isn't a resistivity. It hasn't been checked against measurements."}], "members": [{"member": "0.22 nm, of Al3Ru2", "note": "It has moments in r²SCAN, unlike the bulk in these runs. r²SCAN tends to overestimate a metal's moments, so they may be too large or spurious.", "r²SCAN": 1.48, "PBEsol": 1.39, "RPBE": 1.37}, {"member": "0.44 nm, of Al6Ru4", "note": "It has moments in r²SCAN, unlike the bulk in these runs. r²SCAN tends to overestimate a metal's moments, so they may be too large or spurious. The methods differ by over half on the largest moment, which is part of their spread.", "r²SCAN": 0.904, "PBEsol": 0.912, "RPBE": 0.878, "PBEsol+SOC": 0.739}, {"member": "0.65 nm, of Al9Ru6", "r²SCAN": 0.659, "PBEsol": 0.676, "RPBE": 0.656, "PBEsol+SOC": 0.606}, {"member": "0.87 nm, of Al12Ru8", "r²SCAN": 0.534, "PBEsol": 0.532, "RPBE": 0.506, "PBEsol+SOC": 0.497}, {"member": "1.09 nm, of Al15Ru10", "r²SCAN": 0.49, "PBEsol": 0.481, "RPBE": 0.469, "PBEsol+SOC": 0.477}, {"member": "1.31 nm, of Al18Ru12", "r²SCAN": 0.496, "PBEsol": 0.496, "RPBE": 0.478, "PBEsol+SOC": 0.494}], "agreement": {"margin": 0.02, "all methods": {"on_each_member's_sign": {"agree": 6, "disagree": 0}, "on_each_pair's_order": {"agree": 12, "disagree": 0, "too_close_to_tell": 3}}, "PBEsol against r²SCAN": {"on_each_member's_sign": {"agree": 6, "disagree": 0}, "on_each_pair's_order": {"agree": 14, "disagree": 0, "too_close_to_tell": 1}, "mean_difference": -0.0127, "mean_absolute_difference_as_percent_of_the_mean_size": 2.8, "mean_absolute_difference_in_changes_between_members_as_percent_of_their_mean_size": 9.3}, "RPBE against r²SCAN": {"on_each_member's_sign": {"agree": 6, "disagree": 0}, "on_each_pair's_order": {"agree": 14, "disagree": 0, "too_close_to_tell": 1}, "mean_difference": -0.0343, "mean_absolute_difference_as_percent_of_the_mean_size": 4.5, "mean_absolute_difference_in_changes_between_members_as_percent_of_their_mean_size": 9.0}, "PBEsol+SOC against r²SCAN": {"on_each_member's_sign": {"agree": 5, "disagree": 0}, "on_each_pair's_order": {"agree": 7, "disagree": 0, "too_close_to_tell": 3}, "mean_difference": -0.054, "mean_absolute_difference_as_percent_of_the_mean_size": 8.8, "mean_absolute_difference_in_changes_between_members_as_percent_of_their_mean_size": 36.9}}}, {"quantity": "the ballistic conductance per area along [1-1-1], in 1/(fΩ m²)", "methods_and_checks": [{"for": ["0.22 nm, of Al3Ru2"], "about": "Plane-wave DFT in VASP, for perfect, free-standing cuts through the crystal, relaxed in r²SCAN in their shortest repeat, and scaled to each other method's lattice. Sizes are nominal. The ballistic conductance counts the open channels at 300 K, and isn't a resistivity. It hasn't been checked against measurements."}, {"for": ["0.44 nm, of Al6Ru4", "0.65 nm, of Al9Ru6", "0.87 nm, of Al12Ru8", "1.09 nm, of Al15Ru10", "1.31 nm, of Al18Ru12"], "about": "Plane-wave DFT in VASP, for perfect, free-standing cuts through the crystal, relaxed in r²SCAN in their shortest repeat, and scaled to each other method's lattice. PBEsol+SOC has spin–orbit coupling. Sizes are nominal. The ballistic conductance counts the open channels at 300 K, and isn't a resistivity. It hasn't been checked against measurements."}], "members": [{"member": "0.22 nm, of Al3Ru2", "note": "It has moments in r²SCAN, unlike the bulk in these runs. r²SCAN tends to overestimate a metal's moments, so they may be too large or spurious.", "r²SCAN": 0.895, "PBEsol": 0.872, "RPBE": 0.841}, {"member": "0.44 nm, of Al6Ru4", "note": "It has moments in r²SCAN, unlike the bulk in these runs. r²SCAN tends to overestimate a metal's moments, so they may be too large or spurious. The methods differ by over half on the largest moment, which is part of their spread.", "r²SCAN": 0.722, "PBEsol": 0.599, "RPBE": 0.568, "PBEsol+SOC": 0.55}, {"member": "0.65 nm, of Al9Ru6", "r²SCAN": 0.558, "PBEsol": 0.564, "RPBE": 0.539, "PBEsol+SOC": 0.535}, {"member": "0.87 nm, of Al12Ru8", "r²SCAN": 0.457, "PBEsol": 0.46, "RPBE": 0.437, "PBEsol+SOC": 0.434}, {"member": "1.09 nm, of Al15Ru10", "r²SCAN": 0.39, "PBEsol": 0.4, "RPBE": 0.382, "PBEsol+SOC": 0.37}, {"member": "1.31 nm, of Al18Ru12", "r²SCAN": 0.388, "PBEsol": 0.417, "RPBE": 0.396, "PBEsol+SOC": 0.389}], "agreement": {"margin": 0.01, "all methods": {"on_each_member's_sign": {"agree": 6, "disagree": 0}, "on_each_pair's_order": {"agree": 14, "disagree": 0, "too_close_to_tell": 1}}, "PBEsol against r²SCAN": {"on_each_member's_sign": {"agree": 6, "disagree": 0}, "on_each_pair's_order": {"agree": 14, "disagree": 0, "too_close_to_tell": 1}, "mean_difference": -0.0163, "mean_absolute_difference_as_percent_of_the_mean_size": 5.7, "mean_absolute_difference_in_changes_between_members_as_percent_of_their_mean_size": 23.7}, "RPBE against r²SCAN": {"on_each_member's_sign": {"agree": 6, "disagree": 0}, "on_each_pair's_order": {"agree": 14, "disagree": 0, "too_close_to_tell": 1}, "mean_difference": -0.0412, "mean_absolute_difference_as_percent_of_the_mean_size": 7.7, "mean_absolute_difference_in_changes_between_members_as_percent_of_their_mean_size": 26.1}, "PBEsol+SOC against r²SCAN": {"on_each_member's_sign": {"agree": 5, "disagree": 0}, "on_each_pair's_order": {"agree": 9, "disagree": 0, "too_close_to_tell": 1}, "mean_difference": -0.0474, "mean_absolute_difference_as_percent_of_the_mean_size": 9.5, "mean_absolute_difference_in_changes_between_members_as_percent_of_their_mean_size": 41.7}}}, {"quantity": "the excess energy over the bulk and any surplus element, for the nominal surface, as a mean of both faces, in J/m²", "methods_and_checks": [{"for": ["0.22 nm, of Al3Ru2"], "about": "Plane-wave DFT in VASP, for perfect, free-standing cuts through the crystal, relaxed in r²SCAN in their shortest repeat, and scaled to each other method's lattice. Sizes are nominal. The ballistic conductance counts the open channels at 300 K, and isn't a resistivity. It hasn't been checked against measurements."}, {"for": ["0.44 nm, of Al6Ru4", "0.65 nm, of Al9Ru6", "0.87 nm, of Al12Ru8", "1.09 nm, of Al15Ru10", "1.31 nm, of Al18Ru12"], "about": "Plane-wave DFT in VASP, for perfect, free-standing cuts through the crystal, relaxed in r²SCAN in their shortest repeat, and scaled to each other method's lattice. PBEsol+SOC has spin–orbit coupling. Sizes are nominal. The ballistic conductance counts the open channels at 300 K, and isn't a resistivity. It hasn't been checked against measurements."}], "members": [{"member": "0.22 nm, of Al3Ru2", "note": "It has moments in r²SCAN, unlike the bulk in these runs. r²SCAN tends to overestimate a metal's moments, so they may be too large or spurious.", "r²SCAN": 2.15, "PBEsol": 2.32, "RPBE": 1.86}, {"member": "0.44 nm, of Al6Ru4", "note": "It has moments in r²SCAN, unlike the bulk in these runs. r²SCAN tends to overestimate a metal's moments, so they may be too large or spurious. The methods differ by over half on the largest moment, which is part of their spread.", "r²SCAN": 2.3, "PBEsol": 2.36, "RPBE": 1.93}, {"member": "0.65 nm, of Al9Ru6", "r²SCAN": 2.21, "PBEsol": 2.26, "RPBE": 1.85}, {"member": "0.87 nm, of Al12Ru8", "r²SCAN": 2.21, "PBEsol": 2.27, "RPBE": 1.85}, {"member": "1.09 nm, of Al15Ru10", "r²SCAN": 2.22, "PBEsol": 2.28, "RPBE": 1.86}, {"member": "1.31 nm, of Al18Ru12", "r²SCAN": 2.24, "PBEsol": 2.29, "RPBE": 1.87}], "agreement": {"margin": 0.03, "all methods": {"on_each_member's_sign": {"agree": 6, "disagree": 0}, "on_each_pair's_order": {"agree": 5, "disagree": 3, "too_close_to_tell": 7}}, "PBEsol against r²SCAN": {"on_each_member's_sign": {"agree": 6, "disagree": 0}, "on_each_pair's_order": {"agree": 5, "disagree": 3, "too_close_to_tell": 7}, "mean_difference": 0.075, "mean_absolute_difference_as_percent_of_the_mean_size": 3.4, "mean_absolute_difference_in_changes_between_members_as_percent_of_their_mean_size": 74.1}, "RPBE against r²SCAN": {"on_each_member's_sign": {"agree": 6, "disagree": 0}, "on_each_pair's_order": {"agree": 5, "disagree": 0, "too_close_to_tell": 10}, "mean_difference": -0.352, "mean_absolute_difference_as_percent_of_the_mean_size": 15.8, "mean_absolute_difference_in_changes_between_members_as_percent_of_their_mean_size": 50.6}}}]}